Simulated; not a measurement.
{"film": "amorphous In–Zn oxide (In:Zn = 5:1)", "defect": "one added O", "series": "Added O atoms in amorphous In–Zn oxide (In:Zn = 5:1), from site to site", "method": "Plane-wave PAW DFT in our DFT code, at the one k-point (¼, ¼, ¼) and at the film's own fixed lattice. r²SCAN found the structures, with the middle of a smooth cutoff at 330 eV in the searches and then at 540 eV. HSE06, DD-PBE0 and HISS are single points at those structures, at 510 eV. DD-PBE0 has 1/ε∞ = 0.244 of exact exchange, by the film's calculated ε∞, and HISS is a double range-separated hybrid. An even number of electrons was relaxed without spin, and then tested for a lower magnetic state in r²SCAN, but in the hybrids only at a peroxide's saddles with a narrow gap. \"HSE06, relaxed\" is no single point, but has each structure converged again in HSE06. At each charge DFT relaxed starting structures about the site. Where a first round of those gave a form of the wanted sort, with an even number of electrons, a learned potential proposed more. The lowest form of that sort was taken, which needn't be the lowest in the cell. Where hops were searched, it then settled, step by step, into any lower minimum that it reaches with its charge kept, either over less than 0.2 eV or, if that minimum is no hop away, by a way no higher than its lowest hop. The film wasn't annealed about it. At −2 the added O is an oxide ion like the rest, and is taken to be the one that is left over when all O are matched to the perfect film's sites by the least movement. At 0 two O are bonded, as a peroxide. The first starts lay within about 3.5 Å of the chosen O, and were followed wherever they relaxed to. The charge −1, which has one hole within 4.2 Å of the added O, was searched from their forms. A single hole counts as trapped if two atoms have at least 0.45 of its spin in r²SCAN, by Hirshfeld's moments. r²SCAN tends to spread a hole, and to distort the film too little about it. It may find none where a hybrid would, and the hybrids' single points may bind one too weakly. That, or a missed form, would make the correlation energy U too low. So a hole was also relaxed in HSE06 directly, with the metals pushed back from one O near the defect, and the spin set there. It began from r²SCAN's lowest minimum, or from the form with no hole, and r²SCAN's starts may include its result. In \"HSE06, relaxed\", levels and comparisons between sites take the lower of the two forms, unless that hole went over 4.2 Å away. Where it's over 0.1 eV the lower, those comparisons leave out the other methods' values that involve this charge, as a film's means always do. They leave out those values in every method where HSE06's hole didn't stay at the defect, and r²SCAN's lies over 0.2 eV above one that spread or went elsewhere. A hop moves the defect by over 1.5 Å, or changes which anions are bonded to each other. It keeps its charge all the way, and in r²SCAN has a barrier back of at least 0.15 eV. Ways on which the charge leaves for a band weren't aimed at, and don't count. An oxide ion often moves by pushing on the next, so any O within 3 Å of it may make that move. But where the spare's own place moves no more than 1.5 Å, it's called a rearrangement, and isn't ranked among the ion's hops. A peroxide's paths were searched without spin, so a lower one on which its two holes part would be missed. A hop's barrier is r²SCAN's highest saddle over the start, with no zero-point energy or correction for images. Where it has several, those within 0.1 eV of that one were tested too, and some lower ones, as where its prefactor is large. So was every saddle at which a peroxide's bond is over 1.6 Å long, or shared with a third O, as the hybrids raise those. Its rate adds the waiting time over any of them that lengthens the wait by a quarter or more in some method. An untested one may still be the slowest. A rate is along that one way, and counts no time in any minimum but the start. A hop's end may fall further. A single hop may be undone, so these aren't the activation energies of diffusion. Climbing-image nudged elastic bands (NEBs) ran towards the likeliest neighbouring minima. A saddle was sought at each hump, and any that converged was relaxed down both sides, until saddles, or NEBs with no hump, joined the two ends, or a few rounds had run. The lowest hops found are given, with each sort of end in turn. Rates are from harmonic transition-state theory with quantum modes and no thermal expansion, times Skodje and Truhlar's tunnelling factor for a parabolic barrier. A prefactor is one saddle's rate divided by exp(−barrier/kT), so it includes the zero-point energy, which the barrier leaves out. Every method's rate has r²SCAN's prefactor, in which any other mode within 15 cm⁻¹ of zero counts as 15. The modes are the whole cell's, at the lower cutoff. Structures and charges are r²SCAN's. A way that was still unjoined after a few rounds of NEBs was dropped, unless those put it under every joined hop, in which case more were run. In, Ga and Zn count as bonded to O, F or N within 2.65, 2.35 and 2.5 Å, and to Cl within 0.35 more. Two anions are bonded within 2.1 Å, or 2.3 with Cl. A metal's count of O leaves out an added O₂. Its bond to O is broken or made if it passes that length by 0.15 Å on both sides.", "film's_making": "The film is modelled by 7 cubic, periodic and stoichiometric cells of 174 atoms, with no surface and no hydrogen of their own. A learned potential cooled each from a melt, at 30 K/ps from 1,900 to 700 K, at no pressure. Most compositions were cooled more slowly, but those like this one then tend to crystallise. 1 more of this film's cells was dropped for beginning to crystallise. r²SCAN relaxed the cells to zero pressure, though a cube keeps a shear stress of about 1 GPa, and aged them: it put a vacancy (neutral, and +2) or a proton at each O, or a hydride beside each metal atom, relaxed, undid that and relaxed again, and kept any form that was over 0.04 eV lower with no O–O or metal–metal bond. A wider search can still find lower ones. A sputtered or ALD film isn't made so, and its structure may differ.", "known_errors": "At 14 sites of seven such defects in two compositions, r²SCAN's search was repeated with about twice the starts and paths. Two, of F and Cl in an O's place, found lower starts and hadn't ended. Of the others' 14 lowest barriers, eight stayed within 0.05 eV, and six fell, by 3 to 23%, so a lower hop is often missed. Converged again in cells four times as large, in r²SCAN at the lower cutoff, 13 barriers moved by 0.06 eV (root mean square; 4% of their mean), and one of them by about 20%. Another, which moves 26 atoms, didn't converge there. At the same structures, 94 r²SCAN barriers, none of them O₂'s, differed in VASP by 0.05 eV (root mean square; 4% of their mean), and the oxide ion's by 9%. Against the RPA at the same structures, 131 barriers of F, Cl, N₂ and the oxide ion differed by 8% in r²SCAN, 4% in HSE06, 5% in DD-PBE0 and 14% in HISS (root mean squares, over their mean of 1.3 eV). But 31 of a peroxide were on average 5% under the RPA's in r²SCAN, and 28% over it in HSE06, 33% in DD-PBE0 and 55% in HISS. These defects' prefactors weren't tested, and nor was the harmonic approximation.", "lab_check": "We know of no measured barrier or rate that is surely this defect's, so these values are unchecked.", "cell": {"atoms": "In60 Zn12 O102", "side_Å": 13.25, "film's_density_g/cm³": 6.63}, "site": "cell 4, site 123, an O that was chosen at random, apart from its cell's others, though its defect then led to a lower form of the cell", "charges": [{"charge": "−2", "start": {"it_is": "an oxide ion", "its_anions": [{"atom": "O", "its_metals_(and_how_many_O_each_has)": "In at 2.15 Å (6 O), In at 2.17 Å (6 O), In at 2.21 Å (5 O), In at 2.23 Å (6 O)", "Bader_charge_e": -1.3}]}, "search": "22 relaxations at neighbouring places, 23 NEBs and 19 saddles, some of which may be the same", "hops": [{"hop": "the spare oxide ion moves on", "the_spare's_place_moves,_whichever_O_takes_it,_by_Å": 1.57, "saddles_on_the_way": 1, "film's_change": {"furthest_move": "O by 1.57 Å", "move_over_0.5_Å": "1 O", "bonds_broken": "2 In–O", "bonds_made": "2 In–O"}, "saddle": {"its_unstable_mode_moves_most": "O", "moving_O's_metals": "In at 2.16 Å (6 O), In at 2.22 Å (6 O), In at 2.24 Å (5 O)", "atoms_within_3.5_Å_of_the_moving_O_xyz": "O 0.00 0.00 0.00; In -0.62 1.24 1.66; In -0.79 -2.05 0.31; In -0.02 1.69 -1.47; O -0.91 -0.94 2.22; O 0.43 2.59 0.44; O 1.73 0.67 -1.92; In 2.63 0.54 -0.11; O 0.58 -2.49 -1.39; In 1.25 -1.22 2.47; O -2.40 -1.65 -0.92; In -3.12 0.29 -0.35; O -2.09 1.67 -1.77; Zn 1.32 -1.01 -2.76; O 2.84 -1.24 0.97; O -2.58 1.84 0.88; O 1.28 0.95 2.94; O 0.82 -2.98 1.35", "imaginary_wavenumber_cm⁻¹": 108}, "end": {"it_is": "an oxide ion", "its_anions": [{"atom": "O", "its_metals_(and_how_many_O_each_has)": "In at 2.16 Å (5 O), In at 2.18 Å (6 O), In at 2.21 Å (6 O), In at 2.38 Å (6 O)", "Bader_charge_e": -1.3}]}, "end_over_the_start_eV": {"r²SCAN": 0.24, "HSE06": 0.22, "DD-PBE0": 0.21, "HISS": 0.24, "HSE06, relaxed": 0.2}, "barrier_eV": {"r²SCAN": 0.48, "HSE06": 0.54, "DD-PBE0": 0.54, "HISS": 0.67, "HSE06, relaxed": 0.54}, "barrier's_range_across_methods": {"eV": 0.18, "percent_of_their_mean": 33}, "zero-point_change_eV": -0.03, "rates": {"100 °C": {"prefactor_THz": 15.0, "log10_of_the_rate_per_second": {"r²SCAN": 6.6, "HSE06": 5.8, "DD-PBE0": 5.9, "HISS": 4.2, "HSE06, relaxed": 5.9}, "range_in_decades": 2.5}, "250 °C": {"prefactor_THz": 13.0, "log10_of_the_rate_per_second": {"r²SCAN": 8.5, "HSE06": 7.9, "DD-PBE0": 7.9, "HISS": 6.7, "HSE06, relaxed": 8.0}, "range_in_decades": 1.8}, "400 °C": {"prefactor_THz": 13.0, "log10_of_the_rate_per_second": {"r²SCAN": 9.5, "HSE06": 9.0, "DD-PBE0": 9.1, "HISS": 8.1, "HSE06, relaxed": 9.1}, "range_in_decades": 1.4}}}, {"hop": "the spare oxide ion moves on", "the_spare's_place_moves,_whichever_O_takes_it,_by_Å": 4.01, "saddles_on_the_way": 2, "film's_change": {"furthest_move": "O by 2.36 Å", "move_over_0.5_Å": "6 O and 1 In", "bonds_broken": "7 In–O", "bonds_made": "6 In–O and 1 Zn–O"}, "saddle": {"its_unstable_mode_moves_most": "O", "moving_O's_metals": "Zn at 1.81 Å (4 O), In at 2.03 Å (5 O), In at 2.06 Å (5 O)", "atoms_within_3.5_Å_of_the_moving_O_xyz": "O 0.00 0.00 0.00; Zn -0.19 -1.54 -0.93; In 0.86 0.63 1.73; In -1.60 1.24 -0.34; O -1.12 1.47 1.73; O 1.61 -0.89 -1.77; O -1.16 0.58 -2.57; O 1.61 2.54 -0.16; O -1.20 -2.78 0.59; In 2.83 0.96 -0.98; O 1.05 -1.33 2.69; O 3.04 0.26 1.24", "imaginary_wavenumber_cm⁻¹": 82}, "end": {"it_is": "an oxide ion", "its_anions": [{"atom": "O", "its_metals_(and_how_many_O_each_has)": "In at 2.03 Å (5 O), In at 2.07 Å (6 O), In at 2.08 Å (5 O)", "Bader_charge_e": -1.26}]}, "end_over_the_start_eV": {"r²SCAN": 0.68, "HSE06": 0.7, "DD-PBE0": 0.7, "HISS": 0.76, "HSE06, relaxed": 0.68}, "barrier_eV": {"r²SCAN": 0.83, "HSE06": 0.85, "DD-PBE0": 0.85, "HSE06, relaxed": 0.85}, "barrier's_range_across_methods": {"eV": 0.06, "percent_of_their_mean": 7}, "zero-point_change_eV": -0.03, "other_saddles_that_slow_it": [{"over_r²SCAN's_highest_eV": {"r²SCAN": -0.04, "HSE06": 0.06, "DD-PBE0": 0.05, "HISS": 0.19}, "imaginary_wavenumber_cm⁻¹": 129, "zero-point_change_eV": -0.06, "prefactor_THz": {"100 °C": 330.0, "250 °C": 280.0, "400 °C": 260.0}}], "rates": {"100 °C": {"prefactor_THz": 42.0, "log10_of_the_rate_per_second": {"HSE06": 1.9, "DD-PBE0": 1.9, "HISS": -0.1, "HSE06, relaxed": 1.9}, "range_in_decades": 2.1}, "250 °C": {"prefactor_THz": 41.0, "log10_of_the_rate_per_second": {"HSE06": 5.2, "DD-PBE0": 5.3, "HISS": 4.0, "HSE06, relaxed": 5.2}, "range_in_decades": 1.3}, "400 °C": {"prefactor_THz": 41.0, "log10_of_the_rate_per_second": {"HSE06": 7.1, "DD-PBE0": 7.1, "HISS": 6.2, "HSE06, relaxed": 7.1}, "range_in_decades": 0.9}}, "notes": ["At the saddle, in r²SCAN, the highest filled level lies over the conduction edge or within 0.3 eV of it, so in a larger cell the band may take its electrons.", "Its rates count the other saddle given too, while the barrier and the prefactor beside them are those of r²SCAN's highest alone. A height over it is from single points at both saddles, as the search left them, with spin tested only at a narrow gap. Relaxed HSE06 takes HSE06's."]}], "barriers_of_the_other_hops_that_were_found,_in_r²SCAN_at_the_lower_cutoff_eV": [1.41, 1.48]}, {"charge": "0", "start": {"it_is": "a peroxide ion", "bonds": ["O–O at 1.505 Å"], "its_anions": [{"atom": "O", "its_metals_(and_how_many_O_each_has)": "In at 2.27 Å (6 O), In at 2.28 Å (5 O), In at 2.29 Å (6 O)", "Bader_charge_e": -0.73}, {"atom": "O", "its_metals_(and_how_many_O_each_has)": "In at 2.22 Å (6 O), In at 2.35 Å (6 O), In at 2.53 Å (6 O)", "Bader_charge_e": -0.74}]}, "search": "36 relaxations at neighbouring places, 20 NEBs and 24 saddles, some of which may be the same", "hops": [{"hop": "the O–O bond passes to another pair of O", "saddles_on_the_way": 1, "film's_change": {"furthest_move": "O by 1.32 Å", "move_over_0.5_Å": "2 O, 1 In and 1 Zn", "bonds_broken": "3 In–O and 2 Zn–O", "bonds_made": "2 In–O and 1 Zn–O"}, "saddle": {"its_unstable_mode_moves_most": "O", "bonds": ["O–O at 1.941 Å", "O–O at 1.942 Å"], "its_anions": [{"atom": "O", "its_metals_(and_how_many_O_each_has)": "In at 2.24 Å (6 O), In at 2.27 Å (6 O), In at 2.28 Å (6 O), In at 2.29 Å (6 O)", "Bader_charge_e": -1.06}, {"atom": "O", "its_metals_(and_how_many_O_each_has)": "Zn at 1.96 Å (5 O), In at 2.08 Å (4 O), In at 2.08 Å (5 O)", "Bader_charge_e": -1.01}, {"atom": "O", "its_metals_(and_how_many_O_each_has)": "In at 2.28 Å (6 O), In at 2.33 Å (6 O), In at 2.52 Å (6 O)", "Bader_charge_e": -0.7}], "moving_O's_metals": "In at 2.28 Å (6 O), In at 2.33 Å (6 O), In at 2.52 Å (6 O)", "atoms_within_3.5_Å_of_the_moving_O_xyz": "O 0.00 0.00 0.00; O -0.92 -0.56 1.62; O 1.01 0.45 -1.60; In -0.88 -2.10 -0.07; In -0.67 1.69 1.46; In 1.26 -0.87 2.00; In -0.14 2.16 -1.81; O 0.41 2.80 0.10; O 0.48 -2.39 -1.71; O 2.82 -0.91 0.51; O 0.80 -2.71 1.05; In 2.81 0.90 -0.67; O -2.46 -1.42 -1.19; O 1.21 1.25 2.62; In -3.18 0.53 -0.63; O -2.58 2.02 0.64; Zn 1.12 -0.72 -3.16", "imaginary_wavenumber_cm⁻¹": 260}, "end": {"it_is": "a peroxide ion", "bonds": ["O–O at 1.526 Å"], "its_anions": [{"atom": "O", "its_metals_(and_how_many_O_each_has)": "Zn at 2.02 Å (5 O), In at 2.14 Å (5 O), In at 2.14 Å (5 O)", "Bader_charge_e": -0.77}, {"atom": "O", "its_metals_(and_how_many_O_each_has)": "In at 2.33 Å (6 O), In at 2.46 Å (6 O), In at 2.61 Å (5 O)", "Bader_charge_e": -0.69}]}, "end_over_the_start_eV": {"r²SCAN": 0.43, "HSE06": 0.51, "DD-PBE0": 0.51, "HISS": 0.61, "HSE06, relaxed": 0.52}, "barrier_eV": {"r²SCAN": 0.73, "HSE06": 1.11, "DD-PBE0": 1.12, "HISS": 1.42, "HSE06, relaxed": 1.11}, "barrier's_range_across_methods": {"eV": 0.69, "percent_of_their_mean": 63}, "zero-point_change_eV": -0.03, "rates": {"100 °C": {"prefactor_THz": 4.4, "log10_of_the_rate_per_second": {"r²SCAN": 2.8, "HSE06": -2.4, "DD-PBE0": -2.4, "HISS": -6.6, "HSE06, relaxed": -2.4}, "range_in_decades": 9.4}, "250 °C": {"prefactor_THz": 3.7, "log10_of_the_rate_per_second": {"r²SCAN": 5.5, "HSE06": 1.8, "DD-PBE0": 1.8, "HISS": -1.1, "HSE06, relaxed": 1.8}, "range_in_decades": 6.7}, "400 °C": {"prefactor_THz": 3.4, "log10_of_the_rate_per_second": {"r²SCAN": 7.1, "HSE06": 4.2, "DD-PBE0": 4.2, "HISS": 1.9, "HSE06, relaxed": 4.2}, "range_in_decades": 5.2}}}], "barriers_of_the_other_hops_that_were_found,_in_r²SCAN_at_the_lower_cutoff_eV": [1.01, 1.15, 1.24, 1.24, 1.57, 2.0], "notes": ["r²SCAN's search also met a minimum 0.37 eV under the start, with the defect 3.1 Å away and 3 of the atoms moved by over 0.5 Å.", "In r²SCAN, HSE06, DD-PBE0, HISS and relaxed HSE06, another charge's lowest form lies under the top of every hop that was found, so it may sooner change its charge in a film that has free electrons. Doing so in place may take more."]}], "note_on_the_runs": "A run of rough relaxations has up to four, with the time of all and the steps of the longest.", "run_times": ["rough r²SCAN relaxations of a search, in our DFT code, 36 runs (175 atoms): 351 to 1,517 s each on 4 vCPUs (AMD EPYC, AMD EPYC 9755, Intel Xeon).", "rough r²SCAN bands, with their saddles and descents, in our DFT code, 106 runs (175 atoms): 182 to 4,895 s each on 4 vCPUs (AMD EPYC, AMD EPYC 9755, Intel Xeon).", "r²SCAN saddle search and single point, in our DFT code, 3 runs (175 atoms): 277 to 906 s each on 8 vCPUs (AMD EPYC, AMD EPYC 9755, Intel Xeon).", "single points in HSE06, DD-PBE0, HISS, with the search for lower states, in our DFT code, 6 runs (175 atoms): 39 to 58 s each on one H100.", "HSE06 saddle search and single point, in our DFT code, 3 runs (175 atoms): 41 to 50 s each on one H100.", "r²SCAN relaxation and single point, in our DFT code, 3 runs (175 atoms): 238 to 580 s each on 8 vCPUs (AMD EPYC, AMD EPYC 9755, Intel Xeon).", "HSE06 relaxation and single point, in our DFT code, 3 runs (175 atoms): 22 to 24 s each on one H100.", "the whole cell's rough r²SCAN force constants, by finite differences, in our DFT code, 6 runs (175 atoms): 192 to 239 s each on one H100.", "single points in r²SCAN, HSE06, DD-PBE0, HISS, with the search for lower states, in our DFT code, 2 runs (175 atoms): 55 to 57 s each on one H100."]}